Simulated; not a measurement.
{"subject": "Diffusion of S in place of Al, with one Al vacancy, along the coincidence interface of Al3Sc(111) with Ti(0001)", "series": ["Vacancies, alone or with a guest, diffusing along the coincidence interface of Al3Sc(111) with Ti(0001), in which the moving element changes", "Diffusion of S in place of Al, with one Al vacancy, along interfaces of Al3Sc (L12), in which the liner or cap changes"], "method": "Plane-wave PAW r²SCAN, at a cutoff of 360 eV, with no spin–orbit coupling, zero-point energy, tunnelling or entropy. The periodic cell has 120 sites and one defect, 10.0 Å from its images. Its size is fixed, as are the atoms at its second interface, 14.2 Å away through the Al3Sc and 9.4 Å on the other side. The perfect crystal's cell has 108 sites, and meshes that are about as dense. A learned potential proposed the defect's forms and the hops between them, some of several atoms at once, from 4.5 Å into the Al3Sc, where heights are negative, to 1.0 Å beyond the interface. The guest wasn't tried on the sites of the Ti or inside that, where it may lie lower. An optimiser of ours then relaxed on r²SCAN's forces the forms that might be lowest, and the forms and saddles of the lowest routes, aiming at 0.03 eV/Å, on 4 k-points and with a Gaussian smearing of 0.25 eV. Those runs had no spin. It passed by those of the host's hops that the potential, corrected by the case's DFT results, put about 0.3 eV or more under their route's top. Hops in which atoms pass from site to site in a ring round the cell, or that take an antisite about half its width from the rest of the defect, were left out. Each relaxed hop was traced from end to end, in steps that move no atom by more than about 1 Å, so a short one may have no points but its ends and its top. No frequencies were calculated. Each energy is a single point on 27 k-points, with a search for lower electronic states, extrapolated from a smearing of 0.15 eV. There the program solves a few k-points and interpolates to the rest, and the search's trials take a coarser mesh. The other methods are such single points on r²SCAN's deciding structures, on 27 k-points, scaled to their own volume of Al3Sc: PBEsol (330 eV, lengths × 0.9961) and RPBE (330 eV, lengths × 1.0128). Lengths, charges and moments are r²SCAN's. A route is a chain of hops that carries S on without end, at least partly along the named direction, and its migration barrier is its highest point over that defect's lowest form. A guest and its vacancy or extra atom travel together, within about half the cell's width, so routes on which they part are left out. Of the host's atoms only Al was sent from site to site, so forms and routes with antisites weren't sought, though any that turned up count. They could raise or lower the barrier. Each migration barrier counts from the lowest state in its own cell, so where the interface binds the mover it can have a higher one than the crystal and still carry more.", "known_errors": "In random cases without a gap, a second search, twice as hard and on another potential, changed the easiest direction's value by 0.03 eV on average (2% of the mean value), and by over 0.1 eV in 4 of 32, and the other direction's by 0.02 eV on average (1% of the mean value), and by over 0.1 eV in 3 of 32. In tests, mostly of metals' grain boundaries, a new search in a cell of about twice the area changed the easiest direction's value by 0.15 eV on average (8% of the mean value), and by over 0.1 eV in 7 of 12, and the other direction's by 0.13 eV on average (6% of the mean value), and by over 0.1 eV in 3 of 11. One ordered boundary or interface at 0 K isn't a real one, which is more disordered and has many routes. ", "lab_check": "This sort missed its lab check, of activation energies along wires' interfaces. Differences between liners or caps were off by 0.39 eV, or 128% of their measured size. Real liners and caps are often amorphous, and ours are crystals.", "clean_interface": {"method": "r²SCAN", "surface_cells_of_wire_and_partner": [1, 4], "angle_between_their_shortest_lattice_vectors_deg": 0.0, "wire_strain_percent": 0, "partner_principal_strains_percent": [-1.6, -1.6], "wire_thickness_A": 14.2, "partner_thickness_A": 9.5, "wire_atoms_in_a_full_layer": 12, "wire_atoms_added_at_the_interface": 0, "wires_outer_layers": [{"atoms": 12, "spacing_from_the_partners_first_layer_A": 2.37}], "pairs_across_the_interface": {"Al-Ti": {"shortest_A": 2.79, "within_3.37_A": {"pairs_per_nm2": 31.1, "mean_A": 2.86}}, "Sc-Ti": {"shortest_A": 3.02, "within_3.96_A": {"pairs_per_nm2": 10.4, "mean_A": 3.02}}}, "work_of_separation_J_m2": 3.39, "work_of_parting_one_layer_within_the_wire_J_m2": 2.6, "found_by": "learned potentials' searches over translations and the number of the wire's formula units, with the lowest forms relaxed in r²SCAN. The orientation and termination were chosen, and the interface was kept sharp."}, "in_the_perfect_crystal": [{"defect": "S in place of Al, with one Al vacancy", "searched": {"PET-MAD": {"starts": 32, "forms": 14, "paths": 42}, "r²SCAN": {"forms": 3, "paths": 3}}, "forms": [{"form": "A", "S": {"neighbours_A": {"Al": [2.57, 2.58, 2.66], "Sc": [2.76, 2.77, 2.85, 2.86]}, "next_atom_beyond_those_A": 3.38, "Voronoi_volume_A3": 18.8, "from_the_nearest_Al_site_A": 0.59, "Bader_charge_e": -1.63}, "emptiest_Al_site_before_it_was_emptied": {"neighbours_A": {"Sc": [2.89, 2.89, 2.89, 2.89], "Al": [2.89, 2.89, 2.89, 2.89, 2.89, 2.89, 2.89, 2.89]}, "next_atom_beyond_those_A": 4.09, "Voronoi_volume_A3": 17.1}, "nearest_atom_to_that_site_now_A": 2.48, "S_to_that_A": 2.48, "over_the_lowest_form_eV": {"r²SCAN": 0.0}}, {"form": "B", "S": {"neighbours_A": {"Al": [2.64, 2.64, 2.64, 2.65], "Sc": [2.78, 2.78, 2.83, 2.83]}, "next_atom_beyond_those_A": 3.35, "Voronoi_volume_A3": 16.9, "from_the_nearest_Al_site_A": 0.52, "Bader_charge_e": -1.7}, "emptiest_Al_site_before_it_was_emptied": {"neighbours_A": {"Sc": [2.89, 2.89, 2.89, 2.89], "Al": [2.89, 2.89, 2.89, 2.89, 2.89, 2.89, 2.89, 2.89]}, "next_atom_beyond_those_A": 4.09, "Voronoi_volume_A3": 17.1}, "nearest_atom_to_that_site_now_A": 2.85, "S_to_that_A": 4.1, "over_the_lowest_form_eV": {"r²SCAN": 0.64}}], "main_hops": [{"hop": 1, "between_forms": ["A", "A"], "atoms_that_move_A": [["S", 2.0]], "S_at_the_top": {"neighbours_A": {"Al": [2.43, 2.43], "Sc": [2.55, 2.56]}, "next_atom_beyond_those_A": 3.06, "Voronoi_volume_A3": 20.6, "Bader_charge_e": -1.56}, "top_over_its_two_ends_eV": {"r²SCAN": [0.39, 0.39]}, "top_over_the_lowest_form_eV": {"r²SCAN": 0.39}}, {"hop": 2, "between_forms": ["A", "B"], "atoms_that_move_A": [["Al", 2.94]], "Al_at_the_top": {"neighbours_A": {"Al": [2.51, 2.51, 2.78, 2.88], "Sc": [2.82, 2.82]}, "next_atom_beyond_those_A": 3.49, "Voronoi_volume_A3": 21.2, "Bader_charge_e": -0.81}, "top_over_its_two_ends_eV": {"r²SCAN": [1.4, 0.77]}, "top_over_the_lowest_form_eV": {"r²SCAN": 1.4}}], "lowest_route_in_any_direction": {"hops_in_a_repeat": 7, "repeat_A": 4.09, "highest_hop": 2, "migration_barrier_eV": {"r²SCAN": 1.4, "PBEsol": 1.35, "RPBE": 1.23}}}], "at_the_interface": [{"defect": "S in place of Al, with one Al vacancy", "searched": {"PET-MAD": {"starts": 84, "forms": 55, "paths": 95}, "r²SCAN": {"forms": 8, "paths": 6, "further_tops_looked_at": 3}}, "forms": [{"form": "A", "S": {"height_A": -0.76, "neighbours_A": {"Ti": [2.51, 2.53, 2.55], "Al": [2.68, 2.69], "Sc": [2.7, 2.78]}, "next_atom_beyond_those_A": 3.33, "Voronoi_volume_A3": 17.2, "from_the_nearest_Al_site_A": 0.51}, "emptiest_Al_site_before_it_was_emptied": {"height_A": -3.56, "neighbours_A": {"Sc": [2.84, 2.88, 2.89, 2.89], "Al": [2.85, 2.85, 2.9, 2.9, 2.92, 2.92, 2.93, 2.93]}, "next_atom_beyond_those_A": 4.05, "Voronoi_volume_A3": 17.1}, "nearest_atom_to_that_site_now_A": 2.63, "S_to_that_A": 3.17, "over_the_lowest_form_eV": {"r²SCAN": 0.0}}, {"form": "B", "S": {"height_A": -0.77, "neighbours_A": {"Ti": [2.51, 2.54, 2.55], "Al": [2.69, 2.69], "Sc": [2.71, 2.78]}, "next_atom_beyond_those_A": 3.33, "Voronoi_volume_A3": 17.2, "from_the_nearest_Al_site_A": 0.5}, "emptiest_Al_site_before_it_was_emptied": {"height_A": -3.56, "neighbours_A": {"Sc": [2.84, 2.88, 2.89, 2.89], "Al": [2.85, 2.85, 2.9, 2.9, 2.92, 2.92, 2.93, 2.93]}, "next_atom_beyond_those_A": 4.05, "Voronoi_volume_A3": 17.1}, "nearest_atom_to_that_site_now_A": 2.63, "S_to_that_A": 3.16, "over_the_lowest_form_eV": {"r²SCAN": 0.0}}, {"form": "C", "S": {"height_A": -0.59, "neighbours_A": {"Ti": [2.45, 2.47, 2.47], "Al": [2.69, 2.71], "Sc": [2.78, 2.78]}, "next_atom_beyond_those_A": 3.42, "Voronoi_volume_A3": 16.6, "from_the_nearest_Al_site_A": 0.66}, "emptiest_Al_site_before_it_was_emptied": {"height_A": -3.56, "neighbours_A": {"Sc": [2.84, 2.88, 2.89, 2.89], "Al": [2.85, 2.85, 2.9, 2.9, 2.92, 2.92, 2.93, 2.93]}, "next_atom_beyond_those_A": 4.05, "Voronoi_volume_A3": 17.1}, "nearest_atom_to_that_site_now_A": 2.75, "S_to_that_A": 5.62, "over_the_lowest_form_eV": {"r²SCAN": 0.41}}, {"form": "D", "S": {"height_A": -0.71, "neighbours_A": {"Ti": [2.43, 2.53, 2.56], "Sc": [2.7, 2.78], "Al": [2.9, 3.0]}, "next_atom_beyond_those_A": 3.18, "Voronoi_volume_A3": 17.4, "from_the_nearest_Al_site_A": 0.45}, "emptiest_Al_site_before_it_was_emptied": {"height_A": -1.16, "neighbours_A": {"Ti": [2.79, 2.9, 2.9], "Al": [2.8, 2.8, 2.9, 2.9, 2.98, 2.98], "Sc": [2.89, 2.89, 2.97]}, "next_atom_beyond_those_A": 4.05, "Voronoi_volume_A3": 17.1}, "nearest_atom_to_that_site_now_A": 2.71, "S_to_that_A": 2.99, "over_the_lowest_form_eV": {"r²SCAN": 0.47}}], "main_hops": [{"hop": 1, "between_forms": ["D", "D"], "atoms_that_move_A": [["S", 2.93]], "S_at_the_top": {"height_A": -0.58, "neighbours_A": {"Ti": [2.36, 2.48, 2.83], "Sc": [2.58, 2.99], "Al": [2.99]}, "next_atom_beyond_those_A": 3.17, "Voronoi_volume_A3": 19.6, "moment_muB": 0.02}, "top_over_its_two_ends_eV": {"r²SCAN": [0.2, 0.2]}, "top_over_the_lowest_form_eV": {"r²SCAN": 0.67}}, {"hop": 2, "between_forms": ["C", "D"], "atoms_that_move_A": [["Al", 2.81]], "Al_at_the_top": {"height_A": -2.39, "neighbours_A": {"Al": [2.53, 2.58, 2.86, 2.88], "Sc": [2.77, 2.8]}, "next_atom_beyond_those_A": 3.4, "Voronoi_volume_A3": 21.6}, "top_over_its_two_ends_eV": {"r²SCAN": [1.09, 1.03]}, "top_over_the_lowest_form_eV": {"r²SCAN": 1.5}}], "lowest_route_along_[10-1]": {"hops_in_a_repeat": 12, "repeat_A": {"[10-1]": 2.89, "[-12-1]": 5.0}, "highest_hop": 2, "migration_barrier_eV": {"r²SCAN": 1.5, "PBEsol": 1.33, "RPBE": 1.27}}, "lowest_route_along_[-12-1]": {"hops_in_a_repeat": 12, "repeat_A": {"[10-1]": 2.89, "[-12-1]": 5.0}, "highest_hop": 2, "migration_barrier_eV": {"r²SCAN": 1.5, "PBEsol": 1.33, "RPBE": 1.27}}}], "result": {"in the perfect crystal": {"migration_barrier_eV": {"r²SCAN": 1.4, "PBEsol": 1.35, "RPBE": 1.23}}, "along [10-1]": {"migration_barrier_eV": {"r²SCAN": 1.5, "PBEsol": 1.33, "RPBE": 1.27}}, "along [-12-1]": {"migration_barrier_eV": {"r²SCAN": 1.5, "PBEsol": 1.33, "RPBE": 1.27}}, "segregation_energy_eV_negative_if_bound": {"r²SCAN": -0.95, "PBEsol": -0.84, "RPBE": -0.75}, "easiest_top_over_the_lowest_state_in_the_perfect_crystal_eV": {"r²SCAN": 0.54, "PBEsol": 0.49, "RPBE": 0.52}, "easiest_direction_less_the_perfect_crystal_eV": {"r²SCAN": 0.09, "PBEsol": -0.02, "RPBE": 0.04}, "agreement": "In r²SCAN the migration barrier is higher along the interface. In PBEsol and RPBE the difference is within 0.05 eV of zero. They span 0.11 eV, or 122% of the largest.", "with_the_segregation_energy_counted": {"about": "That difference plus the segregation energy is the change in the activation energy of the flux that this defect carries, while it's dilute and in equilibrium with the perfect crystal. A strongly bound one soon fills its sites, and then gains less. Another defect may carry more.", "easiest_direction_less_the_perfect_crystal_eV": {"r²SCAN": -0.86, "PBEsol": -0.86, "RPBE": -0.71}, "agreement": "The methods agree on the sign. In r²SCAN, PBEsol and RPBE that flux has a lower activation energy along the interface. They span 0.15 eV, or 17% of the largest."}, "log10_rates": {"about": "The common logarithm of (kT/h) exp(−E/kT), per second, with that migration barrier as E. The prefactor is assumed, and entropies and correlation are left out, so it may be off by a few powers of ten. It's for a defect that is already there.", "at_100_C": {"easiest direction": {"r²SCAN": -7.4, "PBEsol": -5.1, "RPBE": -4.3, "spread": 3.1}, "perfect crystal": {"r²SCAN": -6.0, "PBEsol": -5.3, "RPBE": -3.7, "spread": 2.3}}, "at_400_C": {"easiest direction": {"r²SCAN": 1.9, "PBEsol": 3.2, "RPBE": 3.6, "spread": 1.7}, "perfect crystal": {"r²SCAN": 2.7, "PBEsol": 3.0, "RPBE": 3.9, "spread": 1.2}}}}, "structures": {"of": "S in place of Al, with one Al vacancy, at the interface, relaxed in r²SCAN", "cell_A": [[8.6688, 5.0049, 0.0], [-8.6688, 5.0049, 0.0], [-2.8896, 1.6683, 23.6332]], "interface_at_z_A": 11.82, "symbols": "Sc Ti Ti Ti Ti Sc Ti Ti Ti Ti Sc Ti Ti Ti Ti Al Al Al Al Al Al Al Al Al Sc Sc Sc Sc Sc Ti Ti Ti Ti Ti Ti Ti Ti Ti Ti Ti Ti Sc Sc Sc Sc Sc Ti Ti Ti Ti Ti Ti Ti Ti Ti Ti Ti Ti Sc Sc Sc Sc Sc Ti Ti Ti Ti Ti Ti Ti Ti Ti Ti Ti Ti Al Al Al Al Al Al Al Al Al Al Al Al Al Al Al Al Al Al Al Al Al Al Al Al Al Al Al Al Al Al Al Al Al Al Al Al Al Al Al Al Al Al Al S", "lowest_form_A": [[-1.45, 5.85, 22.47], [2.9, 1.69, 19.96], [-1.45, 4.17, 19.96], [-0.02, 1.69, 19.96], [1.44, 4.18, 20.17], [-4.34, 10.86, 22.47], [0.01, 6.69, 19.96], [-4.34, 9.17, 19.96], [-2.91, 6.69, 19.96], [-1.45, 9.19, 20.17], [1.44, 10.86, 22.47], [5.79, 6.69, 19.96], [1.44, 9.17, 19.96], [2.87, 6.69, 19.96], [4.33, 9.19, 20.17], [-2.85, 3.32, 22.36], [-4.34, 5.9, 22.36], [-0.05, 3.32, 22.36], [-5.74, 8.33, 22.36], [-7.23, 10.91, 22.36], [-2.94, 8.33, 22.36], [0.04, 8.33, 22.36], [-1.45, 10.91, 22.36], [2.84, 8.33, 22.36], [-1.45, 2.52, 1.15], [1.44, 0.86, 3.5], [1.44, 4.22, 5.89], [-1.45, 2.54, 8.23], [1.71, 0.83, 10.46], [-0.04, 4.99, 13.04], [-1.47, 2.5, 12.92], [-2.91, 4.94, 13.08], [1.45, 2.52, 13.0], [2.93, 1.69, 15.2], [-1.45, 4.14, 15.3], [0.0, 1.66, 15.26], [1.43, 4.16, 15.37], [0.03, 4.99, 17.75], [-1.44, 2.5, 17.64], [-2.92, 5.0, 17.74], [1.44, 2.53, 17.74], [-4.34, 7.53, 1.16], [-1.45, 5.87, 3.49], [-1.45, 9.21, 5.9], [-4.34, 7.49, 8.37], [-1.64, 5.87, 10.53], [-2.85, 10.02, 13.04], [-4.32, 7.47, 12.58], [-5.81, 10.0, 13.04], [-1.42, 7.54, 13.03], [0.01, 6.67, 15.27], [-4.33, 9.11, 15.19], [-2.94, 6.69, 15.21], [-1.43, 9.17, 15.37], [-2.88, 9.99, 17.74], [-4.34, 7.51, 17.6], [-5.8, 9.99, 17.74], [-1.45, 7.53, 17.74], [1.44, 7.53, 1.15], [4.33, 5.87, 3.5], [4.33, 9.2, 5.88], [1.45, 7.55, 8.24], [4.34, 5.82, 10.55], [2.88, 9.95, 13.08], [1.46, 7.49, 12.9], [0.04, 10.0, 13.02], [4.33, 7.45, 13.11], [5.8, 6.66, 15.31], [1.43, 9.13, 15.29], [2.86, 6.66, 15.3], [4.33, 9.15, 15.39], [2.91, 10.01, 17.75], [1.43, 7.51, 17.64], [-0.04, 10.0, 17.75], [4.33, 7.55, 17.76], [-0.02, 5.04, 1.12], [1.44, 2.5, 1.12], [-2.88, 5.04, 1.12], [2.9, 3.35, 3.54], [4.33, 0.87, 3.52], [-0.0, 3.37, 3.51], [-0.02, 1.72, 5.87], [-1.44, 4.2, 5.85], [2.88, 1.69, 5.93], [0.02, 5.02, 8.28], [1.44, 2.56, 8.25], [-2.83, 5.01, 8.12], [2.74, 3.48, 10.62], [0.0, 3.36, 10.67], [-2.91, 10.04, 1.12], [-1.45, 7.51, 1.12], [-5.77, 10.04, 1.13], [0.0, 8.37, 3.53], [1.44, 5.87, 3.52], [-2.9, 8.37, 3.52], [-2.94, 6.71, 5.88], [-4.34, 9.19, 5.9], [-0.01, 6.71, 5.89], [-2.85, 10.04, 8.27], [-1.45, 7.57, 8.27], [-5.8, 10.04, 8.26], [0.04, 8.42, 10.65], [1.35, 5.81, 10.67], [-2.72, 8.51, 10.63], [2.86, 10.04, 1.12], [4.33, 7.5, 1.12], [0.01, 10.04, 1.13], [5.78, 8.37, 3.51], [7.22, 5.87, 3.52], [2.88, 8.37, 3.52], [2.88, 6.73, 5.9], [1.44, 9.22, 5.9], [5.77, 6.7, 5.88], [4.32, 7.61, 8.3], [0.01, 10.05, 8.27], [5.77, 8.24, 10.7], [7.35, 5.83, 10.67], [2.92, 8.22, 10.7], [4.33, 0.47, 11.05]], "top_of_the_easiest_route_A": [[-1.45, 5.85, 22.47], [2.9, 1.69, 19.96], [-1.45, 4.17, 19.96], [-0.02, 1.69, 19.96], [1.44, 4.18, 20.17], [-4.34, 10.86, 22.47], [0.01, 6.69, 19.96], [-4.34, 9.17, 19.96], [-2.91, 6.69, 19.96], [-1.45, 9.19, 20.17], [1.44, 10.86, 22.47], [5.79, 6.69, 19.96], [1.44, 9.17, 19.96], [2.87, 6.69, 19.96], [4.33, 9.19, 20.17], [-2.85, 3.32, 22.36], [-4.34, 5.9, 22.36], [-0.05, 3.32, 22.36], [-5.74, 8.33, 22.36], [-7.23, 10.91, 22.36], [-2.94, 8.33, 22.36], [0.04, 8.33, 22.36], [-1.45, 10.91, 22.36], [2.84, 8.33, 22.36], [-1.46, 2.5, 1.15], [1.42, 0.83, 3.49], [1.43, 4.15, 5.9], [-1.48, 2.44, 8.26], [1.71, 0.91, 10.55], [-0.02, 5.08, 13.03], [-1.47, 2.58, 12.96], [-2.88, 5.04, 13.06], [1.42, 2.59, 13.04], [2.93, 1.74, 15.23], [-1.43, 4.21, 15.3], [0.01, 1.73, 15.31], [1.44, 4.22, 15.37], [0.04, 5.01, 17.75], [-1.44, 2.53, 17.65], [-2.91, 5.02, 17.75], [1.45, 2.55, 17.75], [-4.35, 7.51, 1.15], [-1.46, 5.83, 3.48], [-1.46, 9.16, 5.91], [-4.37, 7.41, 8.32], [-1.69, 6.03, 10.51], [-2.83, 10.05, 13.04], [-4.34, 7.61, 12.72], [-5.79, 10.09, 13.03], [-1.4, 7.59, 13.12], [0.04, 6.72, 15.29], [-4.32, 9.18, 15.2], [-2.94, 6.74, 15.24], [-1.42, 9.23, 15.38], [-2.87, 10.01, 17.75], [-4.34, 7.53, 17.62], [-5.79, 10.01, 17.74], [-1.45, 7.56, 17.75], [1.43, 7.51, 1.14], [4.32, 5.82, 3.48], [4.31, 9.14, 5.84], [1.44, 7.5, 8.22], [4.35, 5.88, 10.55], [2.94, 10.01, 13.09], [1.48, 7.58, 12.91], [0.08, 10.09, 13.1], [4.35, 7.52, 13.07], [5.81, 6.7, 15.3], [1.47, 9.19, 15.31], [2.88, 6.72, 15.3], [4.37, 9.2, 15.38], [2.92, 10.03, 17.74], [1.45, 7.53, 17.65], [-0.03, 10.02, 17.76], [4.34, 7.57, 17.76], [-0.03, 5.01, 1.11], [1.43, 2.48, 1.12], [-2.88, 5.01, 1.12], [2.89, 3.32, 3.53], [4.31, 0.83, 3.5], [-0.01, 3.33, 3.51], [-0.04, 1.65, 5.89], [-1.46, 4.15, 5.88], [2.87, 1.66, 5.86], [0.03, 4.96, 8.31], [1.43, 2.52, 8.27], [-2.89, 4.93, 8.16], [2.71, 3.58, 10.64], [-0.03, 3.45, 10.68], [-2.92, 10.02, 1.12], [-1.46, 7.49, 1.12], [-5.77, 10.02, 1.12], [-0.02, 8.33, 3.5], [1.43, 5.82, 3.5], [-2.91, 8.33, 3.52], [-2.95, 6.68, 5.83], [-4.35, 9.15, 5.9], [0.01, 6.66, 5.82], [-1.43, 7.3, 8.05], [-5.75, 9.99, 8.25], [0.0, 8.48, 10.72], [1.34, 5.89, 10.68], [-2.48, 9.15, 9.43], [2.86, 10.02, 1.12], [4.32, 7.48, 1.12], [0.0, 10.02, 1.12], [5.77, 8.32, 3.52], [7.2, 5.83, 3.52], [2.86, 8.33, 3.5], [2.86, 6.65, 5.85], [1.42, 9.16, 5.86], [5.75, 6.64, 5.88], [2.87, 9.95, 8.16], [4.32, 7.5, 8.23], [0.01, 9.99, 8.3], [5.77, 8.33, 10.66], [7.42, 5.95, 10.79], [2.91, 8.29, 10.66], [4.38, 0.78, 11.13]]}, "run_times": ["search for forms and paths on the learned potential PET-MAD (119 atoms): 550 s on 16 vCPUs (Intel Xeon).", "r²SCAN relaxations of forms, paths and saddles in the DFT code, 6 runs (119 atoms): 13 to 59 s each on one H100.", "force constants on the learned potential PET-MAD, from which DFT's optimiser starts, 5 runs (119 atoms): 39 to 187 s each on 8 vCPUs (AMD EPYC, Intel Xeon).", "search for forms and paths on the learned potential PET-MAD, 7 runs (107 to 119 atoms): 3 to 574 s each on 8 vCPUs (AMD EPYC, Intel Xeon).", "r²SCAN single point, with a search for lower electronic states, in the DFT code, 12 runs (107 to 120 atoms): 233 to 2,666 s each on 8 vCPUs (AMD EPYC 9755, Intel Xeon, Intel Xeon 6975P-C).", "PBEsol stresses of the perfect crystal, for its lattice, in the DFT code (4 atoms): 5 s on 16 vCPUs (AMD EPYC).", "PBEsol single point, with a search for lower electronic states, in the DFT code, 7 runs (107 to 120 atoms): 92 to 759 s each on 8 vCPUs (AMD EPYC, AMD EPYC 9755).", "RPBE stresses of the perfect crystal, for its lattice, in the DFT code (4 atoms): 5 s on 16 vCPUs (AMD EPYC).", "RPBE single point, with a search for lower electronic states, in the DFT code, 7 runs (107 to 120 atoms): 91 to 503 s each on 8 vCPUs (AMD EPYC, AMD EPYC 9755, Intel Xeon).", "r²SCAN relaxations of forms, paths and saddles in the DFT code, 3 runs (107 atoms): 170 to 495 s each on 8 vCPUs (AMD EPYC, AMD EPYC 9755, Intel Xeon 6975P-C)."]}